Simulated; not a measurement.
{"series": "On the (111) face of a bixbyite oxide, a metal atom takes 3 Cl and then 1 CO", "what_changes": "the compound", "about": "These values are gathered from the members' own records, and the series may have further members that aren't given here. A pair of members is compared in the methods that have both. The methods disagree on it if two put it in opposite orders, each by more than any stated margin, and it's otherwise too close to tell if one is within that margin. Signs are counted likewise. A percentage is null where the mean size is within the margin. Agreement between methods doesn't show that they're right.", "quantities": [{"quantity": "the energy to take up the last ligand, in eV", "methods_and_checks": ["A model of a step in thermal atomic layer etching. Materials and reagents are varied systematically, so this pair needn't be a known or workable etch. Each value is the energy of its equation's right side less the left, so a large positive one is a very unfavourable step. What isn't in square brackets is a gas. Each gas is the one written molecule, though some would condense or form dimers, as those of Al and Ga do strongly. Plane-wave PAW DFT, with no zero-point terms. Learned potentials proposed the structures, r²SCAN+rVV10 converged them, and any other method is a single point on those. RPBE has no dispersion term, so can put a state that dispersion binds, as it does a large adsorbed molecule, far too high. This sort of step hasn't been checked against measurements on surfaces. With two or more ligands on the atom, one search alone can miss a far lower form. "], "members": [{"member": "In₂O₃", "note": "[In with 3 Cl, 3 H] + CO → [In with 3 Cl and 1 CO, 3 H]. With 3 Cl, 3 of the surface's own O have changed site. That state's energy includes this, on which the methods can differ much. With 3 Cl, a ligand is mainly bonded to a neighbouring In atom. With 3 Cl and 1 CO, 1 Cl lies under the surface, and no way there was calculated. So that state's energy isn't that of binding on top. With 3 Cl and 1 CO, 2 of the surface's own O have changed site. That state's energy includes this, on which the methods can differ much. By a learned potential, the surface with 3 Cl and 1 CO on its In atom and 3 H on its O atoms is metastable by about 1.5 eV.", "r²SCAN+rVV10": -0.15, "HSE06-D3(BJ)": -0.16, "rev-vdW-DF2": -0.18, "RPBE": -0.05, "ωB97M-V": -0.2}, {"member": "Y₂O₃", "note": "[Y with 3 Cl, 3 H] + CO → [Y with 3 Cl and 1 CO, 3 H]. With 3 Cl, 3 of the surface's own O have changed site. That state's energy includes this, on which the methods can differ much. With 3 Cl and 1 CO, 1 Cl lies under the surface, and no way there was calculated. So that state's energy isn't that of binding on top. With 3 Cl and 1 CO, 2 of the surface's own O have changed site. That state's energy includes this, on which the methods can differ much. In r²SCAN+rVV10 the last CO's uptake costs energy. Only forms that hold it on this Y atom were counted, so that state may be a forced one, whose energy includes the cost of opening the site, or a lower form was missed. By a learned potential, the surface with 3 Cl and 1 CO on its Y atom and 3 H on its O atoms is metastable by about 1.1 eV.", "r²SCAN+rVV10": 0.27, "HSE06-D3(BJ)": 0.32, "rev-vdW-DF2": 0.2, "RPBE": 0.23, "ωB97M-V": 0.21}], "agreement": {"margin": 0.03, "all methods but RPBE": {"on_each_member's_sign": {"agree": 2, "disagree": 0}, "on_each_pair's_order": {"agree": 1, "disagree": 0}}, "all methods": {"on_each_member's_sign": {"agree": 2, "disagree": 0}, "on_each_pair's_order": {"agree": 1, "disagree": 0}}, "HSE06-D3(BJ) against r²SCAN+rVV10": {"on_each_member's_sign": {"agree": 2, "disagree": 0}, "on_each_pair's_order": {"agree": 1, "disagree": 0}, "mean_difference": 0.02, "mean_absolute_difference_as_percent_of_the_mean_size": 14.3, "mean_absolute_difference_in_changes_between_members_as_percent_of_their_mean_size": 14.3}, "rev-vdW-DF2 against r²SCAN+rVV10": {"on_each_member's_sign": {"agree": 2, "disagree": 0}, "on_each_pair's_order": {"agree": 1, "disagree": 0}, "mean_difference": -0.05, "mean_absolute_difference_as_percent_of_the_mean_size": 23.8, "mean_absolute_difference_in_changes_between_members_as_percent_of_their_mean_size": 9.5}, "ωB97M-V against r²SCAN+rVV10": {"on_each_member's_sign": {"agree": 2, "disagree": 0}, "on_each_pair's_order": {"agree": 1, "disagree": 0}, "mean_difference": -0.055, "mean_absolute_difference_as_percent_of_the_mean_size": 26.2, "mean_absolute_difference_in_changes_between_members_as_percent_of_their_mean_size": 2.4}, "RPBE against r²SCAN+rVV10": {"on_each_member's_sign": {"agree": 2, "disagree": 0}, "on_each_pair's_order": {"agree": 1, "disagree": 0}, "mean_difference": 0.03, "mean_absolute_difference_as_percent_of_the_mean_size": 33.3, "mean_absolute_difference_in_changes_between_members_as_percent_of_their_mean_size": 33.3}}}, {"quantity": "the energy for the atom to leave with its ligands, in eV", "methods_and_checks": ["A model of a step in thermal atomic layer etching. Materials and reagents are varied systematically, so this pair needn't be a known or workable etch. Each value is the energy of its equation's right side less the left, so a large positive one is a very unfavourable step. What isn't in square brackets is a gas. Each gas is the one written molecule, though some would condense or form dimers, as those of Al and Ga do strongly. Plane-wave PAW DFT, with no zero-point terms. Learned potentials proposed the structures, r²SCAN+rVV10 converged them, and any other method is a single point on those. RPBE has no dispersion term, so can put a state that dispersion binds, as it does a large adsorbed molecule, far too high. This sort of step hasn't been checked against measurements on surfaces. With two or more ligands on the atom, one search alone can miss a far lower form. "], "members": [{"member": "In₂O₃", "note": "[In with 3 Cl and 1 CO, 3 H] → [vacancy, 3 H] + InCl₃(CO). With 3 Cl and 1 CO, 1 Cl lies under the surface, and no way there was calculated. So that state's energy isn't that of binding on top. With 3 Cl and 1 CO, 2 of the surface's own O have changed site. That state's energy includes this, on which the methods can differ much. By a learned potential, the surface with 3 Cl and 1 CO on its In atom and 3 H on its O atoms is metastable by about 1.5 eV.", "r²SCAN+rVV10": 3.69, "HSE06-D3(BJ)": 3.54, "rev-vdW-DF2": 2.92, "RPBE": 1.02, "ωB97M-V": 3.8}, {"member": "Y₂O₃", "note": "[Y with 3 Cl and 1 CO, 3 H] → [vacancy, 3 H] + YCl₃(CO). With 3 Cl and 1 CO, 1 Cl lies under the surface, and no way there was calculated. So that state's energy isn't that of binding on top. With 3 Cl and 1 CO, 2 of the surface's own O have changed site. That state's energy includes this, on which the methods can differ much. In r²SCAN+rVV10 the last CO's uptake costs energy. Only forms that hold it on this Y atom were counted, so that state may be a forced one, whose energy includes the cost of opening the site, or a lower form was missed. By a learned potential, the surface with 3 Cl and 1 CO on its Y atom and 3 H on its O atoms is metastable by about 1.1 eV.", "r²SCAN+rVV10": 6.91, "HSE06-D3(BJ)": 7.01, "rev-vdW-DF2": 6.24, "RPBE": 4.23, "ωB97M-V": 7.31}], "agreement": {"margin": 0.03, "all methods but RPBE": {"on_each_member's_sign": {"agree": 2, "disagree": 0}, "on_each_pair's_order": {"agree": 1, "disagree": 0}}, "all methods": {"on_each_member's_sign": {"agree": 2, "disagree": 0}, "on_each_pair's_order": {"agree": 1, "disagree": 0}}, "HSE06-D3(BJ) against r²SCAN+rVV10": {"on_each_member's_sign": {"agree": 2, "disagree": 0}, "on_each_pair's_order": {"agree": 1, "disagree": 0}, "mean_difference": -0.025, "mean_absolute_difference_as_percent_of_the_mean_size": 2.4, "mean_absolute_difference_in_changes_between_members_as_percent_of_their_mean_size": 7.8}, "rev-vdW-DF2 against r²SCAN+rVV10": {"on_each_member's_sign": {"agree": 2, "disagree": 0}, "on_each_pair's_order": {"agree": 1, "disagree": 0}, "mean_difference": -0.72, "mean_absolute_difference_as_percent_of_the_mean_size": 13.6, "mean_absolute_difference_in_changes_between_members_as_percent_of_their_mean_size": 3.1}, "ωB97M-V against r²SCAN+rVV10": {"on_each_member's_sign": {"agree": 2, "disagree": 0}, "on_each_pair's_order": {"agree": 1, "disagree": 0}, "mean_difference": 0.255, "mean_absolute_difference_as_percent_of_the_mean_size": 4.8, "mean_absolute_difference_in_changes_between_members_as_percent_of_their_mean_size": 9.0}, "RPBE against r²SCAN+rVV10": {"on_each_member's_sign": {"agree": 2, "disagree": 0}, "on_each_pair's_order": {"agree": 1, "disagree": 0}, "mean_difference": -2.67, "mean_absolute_difference_as_percent_of_the_mean_size": 50.5, "mean_absolute_difference_in_changes_between_members_as_percent_of_their_mean_size": 0.3}}}, {"quantity": "the energy of the whole removal from this site, in eV", "methods_and_checks": ["A model of a step in thermal atomic layer etching. Materials and reagents are varied systematically, so this pair needn't be a known or workable etch. Each value is the energy of its equation's right side less the left, so a large positive one is a very unfavourable step. What isn't in square brackets is a gas. Each gas is the one written molecule, though some would condense or form dimers, as those of Al and Ga do strongly. Plane-wave PAW DFT, with no zero-point terms. Learned potentials proposed the structures, r²SCAN+rVV10 converged them, and any other method is a single point on those. RPBE has no dispersion term, so can put a state that dispersion binds, as it does a large adsorbed molecule, far too high. This sort of step hasn't been checked against measurements on surfaces. With two or more ligands on the atom, one search alone can miss a far lower form. "], "members": [{"member": "In₂O₃", "note": "[surface] + 3 HCl + CO → [vacancy, 3 H] + InCl₃(CO).", "r²SCAN+rVV10": -1.7, "HSE06-D3(BJ)": -1.81, "rev-vdW-DF2": -1.58, "RPBE": -1.7, "ωB97M-V": -1.67}, {"member": "Y₂O₃", "note": "[surface] + 3 HCl + CO → [vacancy, 3 H] + YCl₃(CO).", "r²SCAN+rVV10": -0.85, "HSE06-D3(BJ)": -0.79, "rev-vdW-DF2": -0.71, "RPBE": -1.13, "ωB97M-V": -0.64}], "agreement": {"margin": 0.03, "all methods but RPBE": {"on_each_member's_sign": {"agree": 2, "disagree": 0}, "on_each_pair's_order": {"agree": 1, "disagree": 0}}, "all methods": {"on_each_member's_sign": {"agree": 2, "disagree": 0}, "on_each_pair's_order": {"agree": 1, "disagree": 0}}, "HSE06-D3(BJ) against r²SCAN+rVV10": {"on_each_member's_sign": {"agree": 2, "disagree": 0}, "on_each_pair's_order": {"agree": 1, "disagree": 0}, "mean_difference": -0.025, "mean_absolute_difference_as_percent_of_the_mean_size": 6.7, "mean_absolute_difference_in_changes_between_members_as_percent_of_their_mean_size": 20.0}, "rev-vdW-DF2 against r²SCAN+rVV10": {"on_each_member's_sign": {"agree": 2, "disagree": 0}, "on_each_pair's_order": {"agree": 1, "disagree": 0}, "mean_difference": 0.13, "mean_absolute_difference_as_percent_of_the_mean_size": 10.2, "mean_absolute_difference_in_changes_between_members_as_percent_of_their_mean_size": 2.4}, "ωB97M-V against r²SCAN+rVV10": {"on_each_member's_sign": {"agree": 2, "disagree": 0}, "on_each_pair's_order": {"agree": 1, "disagree": 0}, "mean_difference": 0.12, "mean_absolute_difference_as_percent_of_the_mean_size": 9.4, "mean_absolute_difference_in_changes_between_members_as_percent_of_their_mean_size": 21.2}, "RPBE against r²SCAN+rVV10": {"on_each_member's_sign": {"agree": 2, "disagree": 0}, "on_each_pair's_order": {"agree": 1, "disagree": 0}, "mean_difference": -0.14, "mean_absolute_difference_as_percent_of_the_mean_size": 11.0, "mean_absolute_difference_in_changes_between_members_as_percent_of_their_mean_size": 32.9}}}, {"quantity": "the energy of the whole removal from the bulk crystal, in eV", "methods_and_checks": ["A model of a step in thermal atomic layer etching. Materials and reagents are varied systematically, so this pair needn't be a known or workable etch. Each value is the energy of its equation's right side less the left, so a large positive one is a very unfavourable step. What isn't in square brackets is a gas. Each gas is the one written molecule, though some would condense or form dimers, as those of Al and Ga do strongly. Plane-wave PAW DFT, with no zero-point terms. Learned potentials proposed the structures, r²SCAN+rVV10 converged them, and any other method is a single point on those. RPBE has no dispersion term, so can put a state that dispersion binds, as it does a large adsorbed molecule, far too high. This sort of step hasn't been checked against measurements on surfaces. With two or more ligands on the atom, one search alone can miss a far lower form. "], "members": [{"member": "In₂O₃", "note": "[In's share of the crystal] + 3 HCl + CO → InCl₃(CO) + 1.5 H₂O.", "r²SCAN+rVV10": -0.47, "HSE06-D3(BJ)": -0.67, "rev-vdW-DF2": -0.66, "RPBE": -1.39, "ωB97M-V": -0.49}, {"member": "Y₂O₃", "note": "[Y's share of the crystal] + 3 HCl + CO → YCl₃(CO) + 1.5 H₂O.", "r²SCAN+rVV10": 0.56, "HSE06-D3(BJ)": 0.61, "rev-vdW-DF2": 0.53, "RPBE": -0.25, "ωB97M-V": 0.74}], "agreement": {"margin": 0.03, "all methods but RPBE": {"on_each_member's_sign": {"agree": 2, "disagree": 0}, "on_each_pair's_order": {"agree": 1, "disagree": 0}}, "all methods": {"on_each_member's_sign": {"agree": 1, "disagree": 1}, "on_each_pair's_order": {"agree": 1, "disagree": 0}}, "HSE06-D3(BJ) against r²SCAN+rVV10": {"on_each_member's_sign": {"agree": 2, "disagree": 0}, "on_each_pair's_order": {"agree": 1, "disagree": 0}, "mean_difference": -0.075, "mean_absolute_difference_as_percent_of_the_mean_size": 24.3, "mean_absolute_difference_in_changes_between_members_as_percent_of_their_mean_size": 24.3}, "rev-vdW-DF2 against r²SCAN+rVV10": {"on_each_member's_sign": {"agree": 2, "disagree": 0}, "on_each_pair's_order": {"agree": 1, "disagree": 0}, "mean_difference": -0.11, "mean_absolute_difference_as_percent_of_the_mean_size": 21.4, "mean_absolute_difference_in_changes_between_members_as_percent_of_their_mean_size": 15.5}, "ωB97M-V against r²SCAN+rVV10": {"on_each_member's_sign": {"agree": 2, "disagree": 0}, "on_each_pair's_order": {"agree": 1, "disagree": 0}, "mean_difference": 0.08, "mean_absolute_difference_as_percent_of_the_mean_size": 19.4, "mean_absolute_difference_in_changes_between_members_as_percent_of_their_mean_size": 19.4}, "RPBE against r²SCAN+rVV10": {"on_each_member's_sign": {"agree": 1, "disagree": 1}, "on_each_pair's_order": {"agree": 1, "disagree": 0}, "mean_difference": -0.865, "mean_absolute_difference_as_percent_of_the_mean_size": 168.0, "mean_absolute_difference_in_changes_between_members_as_percent_of_their_mean_size": 10.7}}}]}